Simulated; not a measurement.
{"subject": "Segregation of Au to the Σ17 (410)[001] symmetric tilt boundary of Cu (fcc)", "series": ["Guests at the Σ17 (410)[001] symmetric tilt boundary of Cu (fcc), in which the guest changes", "Au at the grain boundaries of Cu (fcc), in which the boundary changes", "Au at the Σ17 (410)[001] symmetric tilt boundary of fcc metals, in which the host changes"], "method": "Plane-wave PAW r²SCAN, at a cutoff of 450 eV, with no spin–orbit coupling, zero-point energy or entropy. The periodic cell has 162 sites and one guest for every 0.79 nm² of the boundary, 9.1 Å from its images. Its size is fixed, and its second boundary, whose atoms are held, is 12.0 Å away. The learned potential PET-MAD proposed forms at the boundary from 24 starts. r²SCAN relaxed 7 of those forms, mostly the likeliest to be lowest. The perfect crystal, in a cell of 108 sites, was searched likewise. The starts had the guest both on sites and in holes, and an atom that it replaces goes to the perfect crystal. A guest beside a vacancy wasn't tried, and a large one may lie lower there. Relaxations ran to 0.015 eV/Å, looser than the program's default, on 4 k-points with a Gaussian smearing of 0.25 eV. Each energy is a single point on 32 k-points, at a smearing of 0.15 eV, with a search for lower electronic states, extrapolated to no smearing. In those the program solves a few k-points and interpolates to the rest, which isn't its default, and the search's trials take a coarser mesh. The other cells' meshes are about as dense. The other methods are such single points on r²SCAN's lowest structures, scaled to their own volume of Cu: PBEsol (360 eV, lengths × 0.9964) and RPBE (360 eV, lengths × 1.0269). Neighbours are an element's atoms up to 1.25 times as far as its nearest. A segregation energy is a form's energy less that of the guest's lowest form in the perfect crystal, so a negative one means that the boundary binds it. Whether the guest would dissolve or precipitate isn't tested.", "known_errors": "In our tests on 14 cases in metals, twice the area moved the lowest segregation energy by 0.04 eV on average (6% of the mean size, and at most 0.20 eV), and the change in the work of separation by 0.05 eV on average (5% of the mean size, and at most 0.39 eV). Harder searches on other potentials found a form over 0.05 eV lower, in the bulk or at the boundary, in none of 40 random cases, and on the faces in 1 of 40.", "lab_check": "This sort missed its lab check, of segregation energies in metals. Differences between guests' enthalpies in one metal were off by 0.43 eV, or 139% of their measured size. The median of three of our higher-energy boundaries stood for a polycrystal. Ours is the lowest site's energy at 0 K, while a measurement is made hot, and averages over many sites.", "clean_boundary": {"method": "r²SCAN", "crystal": "fcc", "sigma": 17, "disorientation_deg": 28.07, "energy_J_m2": 0.984, "excess_volume_A": 0.25, "work_of_separation_J_m2": 2.79, "roomiest_hole_radius_A": 2.03, "roomiest_hole_radius_in_the_bulk_A": 1.79, "repeat_in_coincidence_cells": 1, "found_by": "A search of 1,750 trials on interatomic potentials, ranked by the learned PET-MAD, varied the grains' slide, the boundary's number of atoms and its repeat, at the crystal's composition. r²SCAN relaxed the lowest candidates, and this is the lowest of those that ended soundly, or the simplest that ties with it."}, "in_the_perfect_crystal": [{"form": "in place of Cu", "r²SCAN": {"site_without_the_guest": {"neighbours": "12 Cu at a mean 2.53 Å", "Voronoi_volume_A3": 11.4}, "guest_to_neighbours_A": {"Cu": [2.6, 2.6, 2.6, 2.6, 2.6, 2.6, 2.6, 2.6, 2.6, 2.6, 2.6, 2.6]}, "guest_Voronoi_volume_A3": 12.4, "largest_move_of_the_host_A": 0.07, "guest_Bader_charge_e": -0.59}}], "at_the_boundary": [{"form": "in place of Cu, on the plane (the roomiest site)", "such_places_per_nm2": 3.79, "r²SCAN": {"site_without_the_guest": {"neighbours": "14 Cu at a mean 2.78 Å", "Voronoi_volume_A3": 14.5}, "guest_to_neighbours_A": {"Cu": [2.64, 2.64, 2.68, 2.68, 2.68, 2.69, 2.89, 2.89, 2.91, 2.91, 2.91, 2.91, 2.96, 2.97]}, "guest_Voronoi_volume_A3": 15.1, "largest_move_of_the_host_A": 0.07, "guest_Bader_charge_e": -0.44, "segregation_energy_eV": -0.75}}, {"form": "in place of Cu, on the plane", "such_places_per_nm2": 3.79, "r²SCAN": {"site_without_the_guest": {"neighbours": "12 Cu at a mean 2.58 Å", "Voronoi_volume_A3": 12.3}, "guest_to_neighbours_A": {"Cu": [2.59, 2.59, 2.64, 2.64, 2.67, 2.67, 2.69, 2.69, 2.69, 2.69, 2.81, 2.82]}, "guest_Voronoi_volume_A3": 13.7, "largest_move_of_the_host_A": 0.21, "guest_Bader_charge_e": -0.54, "segregation_energy_eV": -0.43}}, {"form": "in place of Cu, 2.2 Å from the plane", "such_places_per_nm2": 7.59, "r²SCAN": {"site_without_the_guest": {"neighbours": "12 Cu at a mean 2.58 Å", "Voronoi_volume_A3": 11.9}, "guest_to_neighbours_A": {"Cu": [2.45, 2.52, 2.52, 2.58, 2.61, 2.61, 2.66, 2.69, 2.69, 2.73, 2.93, 2.93]}, "guest_Voronoi_volume_A3": 13.2, "largest_move_of_the_host_A": 0.17, "guest_Bader_charge_e": -0.58, "segregation_energy_eV": -0.21}}, {"form": "in place of Cu, 1.1 Å from the plane", "such_places_per_nm2": 7.59, "r²SCAN": {"site_without_the_guest": {"neighbours": "10 Cu at a mean 2.48 Å", "Voronoi_volume_A3": 11.9}, "guest_to_neighbours_A": {"Cu": [2.41, 2.46, 2.55, 2.55, 2.57, 2.67, 2.69, 2.7, 2.71, 2.71]}, "guest_Voronoi_volume_A3": 13.7, "largest_move_of_the_host_A": 0.31, "guest_Bader_charge_e": -0.56, "segregation_energy_eV": -0.18}}, {"form": "in place of Cu, 1.9 Å from the plane", "such_places_per_nm2": 7.59, "r²SCAN": {"site_without_the_guest": {"neighbours": "12 Cu at a mean 2.56 Å", "Voronoi_volume_A3": 11.7}, "guest_to_neighbours_A": {"Cu": [2.48, 2.51, 2.51, 2.56, 2.63, 2.63, 2.67, 2.67, 2.69, 2.7, 2.75, 2.87]}, "guest_Voronoi_volume_A3": 12.9, "largest_move_of_the_host_A": 0.2, "guest_Bader_charge_e": -0.57, "segregation_energy_eV": -0.11}}, {"form": "on a site of Cu, whose atom it has pushed into a hole, on the plane", "such_places_per_nm2": 3.79, "r²SCAN": {"site_without_the_guest": {"neighbours": "14 Cu at a mean 2.78 Å", "Voronoi_volume_A3": 14.5}, "guest_off_that_site_A": 0.43, "guest_to_neighbours_A": {"Cu": [2.4, 2.5, 2.5, 2.66, 2.66, 2.88, 2.88, 2.89, 2.89]}, "guest_Voronoi_volume_A3": 14.5, "largest_move_of_the_host_but_for_the_pushed_atom_A": 0.24, "guest_Bader_charge_e": -0.46, "segregation_energy_eV": -0.08}}, {"form": "in place of Cu, on the plane (the tightest site)", "such_places_per_nm2": 3.79, "r²SCAN": {"site_without_the_guest": {"neighbours": "10 Cu at a mean 2.42 Å", "Voronoi_volume_A3": 10.8}, "guest_to_neighbours_A": {"Cu": [2.47, 2.47, 2.49, 2.5, 2.5, 2.5, 2.52, 2.52, 2.63, 2.63]}, "guest_Voronoi_volume_A3": 12.2, "largest_move_of_the_host_A": 0.12, "guest_Bader_charge_e": -0.62, "segregation_energy_eV": 0.26}}], "lowest_form": {"segregation_energy_eV": {"r²SCAN": -0.75, "PBEsol": -0.74, "RPBE": -0.58}, "agreement": "The methods agree on the sign. In r²SCAN, PBEsol and RPBE the boundary binds the guest. They span 0.17 eV, or 23% of the largest."}, "cohesion": {"method": "The cell is parted at the weakest cut that was found for the clean boundary (others may be as weak) by 13 Å of vacuum, with a dipole correction, and relaxed. The change in the work of separation is the guest's energy on the faces less that in its lowest form at the boundary (Rice and Wang's measure), so a positive one strengthens it and a negative one embrittles it. This is ideal brittle parting, with no plasticity, and it matters only as far as the guest gathers there. r²SCAN relaxed 4 of the potential's forms on the faces.", "lab_check": "This sort passed its lab check, of the sign of a guest's effect on cohesion in metals. Most of those measurements are loose, and the size of the change is unchecked.", "with_the_guest_in_its_lowest_form_on_or_just_under_either_face": {"form": "added, 0.7 Å beyond the outermost plane of a face", "r²SCAN": {"guest_to_neighbours_A": {"Cu": [2.59, 2.59, 2.59, 2.6, 2.6, 2.61]}, "largest_move_of_the_host_A": 0.09, "guest_Bader_charge_e": -0.45, "change_in_work_function_eV": 0.11, "segregation_energy_eV": -0.69}, "change_in_work_of_separation_eV_per_guest": {"r²SCAN": 0.06, "PBEsol": 0.17, "RPBE": -0.04}, "at_this_coverage": {"r²SCAN": {"J_m2": 0.01, "percent_of_the_clean_work": 0.4}}, "agreement": "In r²SCAN and PBEsol it raises the work of separation of the boundary. In RPBE the value is within 0.05 eV of zero. They span 0.21 eV, or 124% of the largest."}, "with_the_guest_left_where_that_cut_finds_it": {"form": "in place of Cu, 0.5 Å beneath the outermost plane of a face, though open to the vacuum", "r²SCAN": {"site_without_the_guest": {"neighbours": "8 Cu at a mean 2.50 Å"}, "guest_to_neighbours_A": {"Cu": [2.58, 2.58, 2.59, 2.59, 2.67, 2.68, 2.68, 2.68]}, "largest_move_of_the_host_A": 0.09, "guest_Bader_charge_e": -0.48, "change_in_work_function_eV": 0.05, "segregation_energy_eV": -0.59}, "change_in_work_of_separation_eV_per_guest": {"r²SCAN": 0.16, "PBEsol": 0.21, "RPBE": 0.09}, "at_this_coverage": {"r²SCAN": {"J_m2": 0.03, "percent_of_the_clean_work": 1.2}}, "agreement": "The methods agree on the sign. In r²SCAN, PBEsol and RPBE it raises the work of this parting, which isn't the easiest. They span 0.12 eV, or 57% of the largest."}}, "structure": {"about": "The lowest form at the boundary, relaxed in r²SCAN, in Å, from the guest outwards. The boundary is normal to z.", "cell": [[5.363, -7.371, 0.0], [5.363, 7.371, 0.0], [0.0, 0.0, 23.923]], "atoms": "Au 0.00 0.00 0.00; Cu -1.84 -1.90 0.00; Cu 1.84 -1.90 0.00; Cu -1.83 1.58 1.17; Cu -1.83 1.58 -1.16; Cu 1.83 1.58 1.17; Cu 1.83 1.58 -1.16; Cu 0.00 -2.20 -1.87; Cu 0.00 -2.20 1.87; Cu -1.80 -0.57 -2.21; Cu 1.81 -0.57 -2.21; Cu -1.81 -0.58 2.21; Cu 1.81 -0.58 2.21; Cu 0.00 1.14 -2.74; Cu 0.00 1.14 2.74; Cu -3.62 -0.02 0.01; Cu 3.62 -0.02 0.00; Cu 0.00 -3.66 0.00; Cu 0.00 3.34 -1.54; Cu 0.00 3.34 1.54; Cu -1.78 3.70 0.00; Cu 1.78 3.70 0.00; Cu 0.00 -0.98 -4.03; Cu 0.00 -0.98 4.03; Cu -3.58 -2.19 -1.86; Cu -3.58 -2.20 1.86; Cu 3.59 -2.19 -1.86; Cu 3.59 -2.20 1.86; Cu -1.78 -4.02 1.54; Cu 1.79 -4.02 1.54; Cu -1.78 -4.02 -1.54; Cu 1.79 -4.02 -1.54; Cu -3.59 1.14 -2.75; Cu -3.59 1.14 2.75; Cu 3.59 1.14 2.76; Cu 3.59 1.14 -2.75; Cu -1.79 2.95 -3.22; Cu 1.79 2.95 3.22; Cu 1.79 2.95 -3.22; Cu -1.79 2.95 3.22; Cu 1.79 0.74 -4.44; Cu -1.79 0.74 -4.44; Cu 1.79 0.74 4.44; Cu -1.79 0.74 4.44; Cu 1.79 -2.68 -3.62; Cu -1.79 -2.68 -3.62; Cu 1.79 -2.68 3.63; Cu -1.79 -2.68 3.63; Cu 0.00 -4.42 -3.22; Cu 0.00 -4.42 3.22; Cu -3.58 -0.98 -4.03; Cu 3.58 -0.98 -4.03; Cu 3.58 -0.98 4.03; Cu -3.58 -0.98 4.03; Cu 0.00 5.49 0.00; Cu 0.00 2.49 -4.90; Cu 0.00 2.49 4.90; Cu 0.00 -5.80 -1.15; Cu 0.00 -5.80 1.16; Cu 0.00 4.69 -3.62; Cu 0.00 4.69 3.63; Cu 0.00 0.32 -6.19; Cu 0.00 0.32 6.19; Cu 0.00 -3.13 -5.36; Cu 0.00 -3.13 5.36; Cu 1.79 -1.40 -5.78; Cu -1.79 -1.40 -5.78; Cu 1.79 -1.40 5.79; Cu -1.79 -1.40 5.79; Cu 1.79 4.24 -5.36; Cu 1.78 4.24 5.36; Cu -1.79 4.24 -5.36; Cu -1.79 4.24 5.36; Cu 1.79 -4.88 -4.91; Cu -1.79 -4.88 -4.91; Cu 1.78 2.04 -6.61; Cu 1.78 -4.88 4.91; Cu 0.00 6.80 2.20; Cu 0.00 6.80 -2.19; Cu -1.79 2.04 -6.61; Cu -1.79 -4.88 4.91; Cu 1.78 2.04 6.62; Cu -1.79 2.04 6.62; Cu 3.57 0.32 -6.19; Cu 3.57 0.32 6.19; Cu -3.58 0.32 -6.19; Cu -3.58 0.32 6.19; Cu -0.01 -1.82 -7.53; Cu -0.01 -1.83 7.53; Cu 0.00 -6.63 -4.45; Cu 0.00 -6.63 4.45; Cu -0.01 3.79 -7.07; Cu 0.00 3.79 7.07; Cu 1.78 -3.58 -7.07; Cu -1.79 -3.58 -7.07; Cu 1.78 -3.58 7.07; Cu -1.79 -3.58 7.07; Cu 1.78 -0.11 -7.94; Cu -1.79 -0.11 -7.94; Cu 1.78 -0.11 7.94; Cu -1.79 -0.11 7.94; Cu 0.00 5.96 -5.78; Cu 0.00 5.96 5.79; Cu 0.00 -5.33 -6.61; Cu 0.00 -5.33 6.62; Cu -0.01 1.59 -8.35; Cu -0.01 1.59 8.35; Cu 3.57 -1.83 -7.53; Cu 3.57 -1.83 7.53; Cu -3.58 -1.83 -7.53; Cu -3.58 -1.83 7.53; Cu 3.57 1.59 -8.35; Cu 3.57 1.59 8.35; Cu -3.58 1.59 -8.35; Cu -3.58 1.59 8.35; Cu 1.78 3.33 -8.76; Cu -1.79 3.33 -8.76; Cu 1.78 3.33 8.76; Cu -1.79 3.33 8.76; Cu -0.01 -4.04 -8.76; Cu -0.01 -4.04 8.76; Cu 1.78 -2.22 -9.23; Cu -1.80 -2.22 -9.23; Cu 1.78 -2.22 9.23; Cu -1.80 -2.22 9.23; Cu -0.01 -0.52 -9.77; Cu -0.01 -0.52 9.77; Cu 1.78 1.10 -10.11; Cu -1.80 1.10 -10.11; Cu 1.78 1.10 10.11; Cu -1.80 1.10 10.11; Cu 3.57 -0.52 -9.77; Cu 3.57 -0.52 9.77; Cu -3.58 -0.52 -9.77; Cu -3.58 -0.52 9.77; Cu -0.01 5.15 -9.23; Cu -0.01 5.15 9.23; Cu -0.01 7.26 -7.94; Cu -0.01 7.26 7.94; Cu -0.01 2.94 -10.43; Cu -0.01 2.94 10.43; Cu -0.01 -2.65 -10.81; Cu -0.01 -2.65 10.81; Cu 1.78 -4.43 -10.43; Cu -1.80 -4.43 -10.43; Cu 1.78 -4.43 10.43; Cu -1.80 -4.43 10.43; Cu -0.01 -6.27 -10.11; Cu -0.01 -6.27 10.11; Cu 1.78 4.72 -10.81; Cu -1.80 4.72 -10.81; Cu 1.78 4.72 10.81; Cu -1.80 4.72 10.81; Cu -0.01 0.78 -11.96; Cu 1.78 -1.08 -11.96; Cu -1.80 -1.08 -11.96; Cu 1.78 2.58 -11.96; Cu -1.80 2.58 -11.96; Cu 3.57 0.78 -11.96; Cu -3.58 0.77 -11.96; Cu -0.01 -4.79 -11.96; Cu -0.01 6.30 -11.96"}, "run_times": ["relaxations with the learned potential PET-MAD, which propose the guest's sites, 3 runs (108 to 162 atoms): 173 to 369 s each on 16 vCPUs (AMD EPYC).", "r²SCAN relaxation, 13 runs (108 to 163 atoms): 80 to 735 s each on 8 vCPUs (AMD EPYC, Intel Xeon).", "r²SCAN single point, with a search for lower electronic states, in the DFT code, 9 runs (108 to 163 atoms): 354 to 2,023 s each on 16 vCPUs (AMD EPYC, Intel Xeon).", "PBEsol stresses of the perfect crystal, for its lattice, in the DFT code (1 atoms): 4 s on 16 vCPUs (AMD EPYC).", "PBEsol single point, with a search for lower electronic states, in the DFT code, 2 runs (108 atoms): 319 to 320 s each on 8 vCPUs (AMD EPYC).", "RPBE stresses of the perfect crystal, for its lattice, in the DFT code (1 atoms): 5 s on 16 vCPUs (AMD EPYC).", "RPBE single point, with a search for lower electronic states, in the DFT code, 2 runs (108 atoms): 384 to 466 s each on 8 vCPUs (AMD EPYC).", "r²SCAN single point, with a search for lower electronic states, in the DFT code, 2 runs (162 atoms): 61 to 83 s each on one H200.", "PBEsol single point, with a search for lower electronic states, in the DFT code, 3 runs (162 to 163 atoms): 32 to 34 s each on one H100.", "PBEsol single point, with a search for lower electronic states, in the DFT code (162 atoms): 546 s on 16 vCPUs (AMD EPYC).", "RPBE single point, with a search for lower electronic states, in the DFT code, 3 runs (162 to 163 atoms): 34 to 36 s each on one H100.", "RPBE single point, with a search for lower electronic states, in the DFT code (162 atoms): 647 s on 16 vCPUs (Intel Xeon).", "r²SCAN relaxation (162 atoms): 13 s on one H200.", "r²SCAN relaxation, 4 runs (162 to 163 atoms): 200 to 316 s each on 16 vCPUs (AMD EPYC 9755, Intel Xeon 6975P-C).", "r²SCAN relaxation (162 atoms): 12 s on one H100.", "r²SCAN single point, with a search for lower electronic states, in the DFT code, 3 runs (162 to 163 atoms): 75 to 81 s each on one H100.", "PBEsol single point, with a search for lower electronic states, in the DFT code (162 atoms): 30 s on one H200.", "RPBE single point, with a search for lower electronic states, in the DFT code (162 atoms): 32 s on one H200."]}